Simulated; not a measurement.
{"property": "local vibrational modes of a defect", "host": "silicon", "formula": "Si", "defect": "In on a site of Si paired with an interstitial F", "symbol": "In_Si–F_i", "charge": "0", "space_group_of_the_host": "Fd-3m", "series": ["Local modes of an interstitial F paired with another defect, in silicon", "Local modes of In_Si–F_i in silicon, by charge", "Local modes of In_Si–F_i(0) across hosts"], "method": "Every value is calculated by DFT, and not measured, in the plane-wave PAW program VASP 6.6.1, and is in the meta-GGA r²SCAN unless it's under another method's name. The cell has 216 sites, on the lattice of r²SCAN in our DFT code, with one mean-value k-point, a cutoff of 500 eV and the PAW files F_GW_new, In_d and Si. Each run began with a rough one in PBEsol. The form and spin that it starts from were the lowest at this charge in HSE06, in a search of many sites, shapes and spins in our DFT code, on an earlier build, in which this charge is stable for some Fermi levels. That leaves out states whose carrier spreads into the host's bands. Such a search misses a lower form in about 4% of cases. r²SCAN relaxed that start, and moved the light atom (F#1) by ±0.02 Å along three axes. The other force constants began as the perfect supercell's in r²SCAN, with guessed springs for new bonds. Those that a local mode needs were then calculated, by further moves along it, until at least 95% of it lay along calculated moves. That analysis is by our own code. To compare methods, r²SCAN, the screened hybrid HSE06 and the GGAs PBEsol and RPBE were each set to relax the defect in a cell of 64 sites with one k-point, and to move it there along the highest of those modes, up to three (only the highest of a degenerate set), allowing for a small change in their shape. All keep that one lattice. Each method's own would change its values. There is no dispersion term, spin–orbit coupling, temperature or zero-point expansion of the lattice.", "lab_check": "For modes of heavier atoms, r²SCAN passed a check against 45 measured lines in semiconductors, with none in an oxide. It found no mode for one. Its harmonic values of the rest were 2.0% off on average and 9% at worst, and its changes between defects in one host were 8% off, with the right sign in 269 of the 270 that were over 3%. HSE06 was about 2% off, and PBEsol and RPBE 3 to 4% too low. Over both H and heavier atoms, 45 isotope shifts were 4.6% off. Most of the measured lines were read in abstracts, reviews and tables, and no mode in a gap of the host's bands was among them.", "known_error": "In four defects in silicon, a 2×2×2 k-mesh changed the local modes in this cell by at most 1.3%. But it changed the two of H beside Pt by 6% and 25%, and H beside Ag didn't converge on it, so a defect with a deep level and a soft bond can be much further off. Harder PAW files at 950 eV changed 115 defects' modes by 0.5% on average and 7% at most. Moving every atom changed three defects' by at most 0.2%. A mode near a band's edge can count as local in one cell and not in another, and one can be missed if it's weakly localised, above all in a gap, or if it lies mostly on a displaced neighbour. Under 1,000 cm⁻¹ HSE06's values, which come from its forces, are now and then rough. ", "definitions": "A local mode here lies outside the perfect crystal's phonon bands (over 1% above their top, or in a gap and 2.5% clear of them), and has at least 30% of its kinetic energy on the light atoms and their neighbours. The defect's other atoms may have modes of their own, which are given apart, and only where they were calculated and lie over 2% above the bands. The point group is that of the atoms within about 3 Å of the defect, to 0.05 Å. Modes that it makes degenerate are given as one, at their mean, since the cell's shape and its k-points can split them, and can lower the point group too. Wavenumbers are harmonic unless they're called anharmonic, and are for each element's commonest isotope. Whether a mode shows in infrared absorption or Raman scattering isn't calculated. A light atom's force constants and own wavenumbers are with every other atom held, along its three principal axes, and aren't lines of a spectrum. Its quartiles are those of the wavenumbers among which its kinetic energy along that axis is shared once all atoms move. Inside the host's bands these are rough, since they rest mostly on the perfect crystal's force constants, and are no sharp lines. A small v is a vacancy.", "structure_in_r²SCAN": {"shape": "One In lies 0.82 Å from a 4-fold site of Si, with 1 F at 2.17 Å and 3 Si at 2.48 to 2.50 Å. One F lies between the sites, with 1 Si at 1.65 Å and 1 In at 2.17 Å. Those two atoms are 2.17 Å apart.", "point_group": "C1, but within 0.15 Å of Cs", "atoms_Å": {"F#1": "0.000 0.000 0.000", "Si#2": "-1.131 1.053 0.573", "In#3": "0.956 -1.057 -1.638"}, "largest_force_left_eV/Å": 0.005}, "electrons_in_r²SCAN": {"net_spin_μB": 0, "least_gap_within_one_spin_at_the_k_point_eV": 1.03, "energies_of_other_net_spins_above_it_unrelaxed_with_64_sites_and_one_k_point_eV": {"2 μB": 1.09}}, "top_of_the_host's_phonon_bands_in_r²SCAN": "519 cm⁻¹, from the force constants of a perfect cell of 216 sites.", "local_modes": [{"r²SCAN_wavenumber_cm⁻¹": 765, "degeneracy": 1, "lies": "47% above the host's phonon bands", "motion": "It mainly stretches Si#2–F#1.", "shares_of_its_kinetic_energy": {"F#1": 0.67, "Si#2": 0.33}, "moves_for_a_longest_of_1": {"F#1": "0.65 -0.62 -0.44", "Si#2": "-0.40 0.37 0.19"}, "changes_of_bonds_with_those_moves": {"F#1–Si#2": 1.57, "F#1–In#3": -0.93}, "direction_of_F#1's_move": "9° from a ⟨111⟩ direction", "isotopes_in_r²SCAN": [{"change": "³⁰Si in place of ²⁸Si at Si#2", "wavenumber_cm⁻¹": 756, "shift_cm⁻¹": -8.2}], "by_method_with_64_sites_and_one_k_point_cm⁻¹": {"r²SCAN": 745, "HSE06": 761, "PBEsol": 694, "RPBE": 696}, "methods'_range_as_%_of_their_mean": 9.2}], "light_atoms_in_r²SCAN": [{"atom": "F#1", "neighbours_Å": {"Si#2": 1.648, "In#3": 2.171}, "angle_between_them_°": 151, "principal_axes": [{"axis": "-0.63 0.61 0.47", "force_constant_eV/Å²": 29.4, "own_wavenumber_cm⁻¹": 649, "quartiles_cm⁻¹": [350, 760, 760]}, {"axis": "0.45 -0.20 0.87", "force_constant_eV/Å²": 2.16, "own_wavenumber_cm⁻¹": 176, "quartiles_cm⁻¹": [60, 120, 200]}, {"axis": "0.63 0.76 -0.15", "force_constant_eV/Å²": 0.86, "own_wavenumber_cm⁻¹": 111, "quartiles_cm⁻¹": [30, 30, 120]}]}], "bonds_by_method_with_64_sites_and_one_k_point_Å": {"F#1–Si#2": {"r²SCAN": 1.655, "HSE06": 1.648, "PBEsol": 1.677, "RPBE": 1.68}}, "host_crystal": {"primitive_cell_Å": ["0.0000 2.7221 -2.7221", "-2.7221 -2.7221 0.0000", "0.0000 2.7221 2.7221"], "supercell_matrices": {"216 sites": [[-3, -6, -3], [-3, 0, 3], [-3, 0, -3]], "64 sites": [[-2, -4, -2], [-2, 0, 2], [-2, 0, -2]]}}, "run_times": ["r²SCAN relaxation, force constants and local modes, in VASP, in the main cell (217 atoms): 3,176 s on 32 vCPUs (AMD EPYC).", "r²SCAN relaxation and displacements, in VASP, in the small cell (65 atoms): 528 s on 16 vCPUs (AMD EPYC).", "HSE06 relaxation and displacements, in VASP, in the small cell (65 atoms): 683 s on 16 vCPUs (Intel Xeon).", "PBEsol relaxation and displacements, in VASP, in the small cell (65 atoms): 171 s on 16 vCPUs (Intel Xeon).", "RPBE relaxation and displacements, in VASP, in the small cell (65 atoms): 153 s on 16 vCPUs (Intel Xeon).", "r²SCAN single point at another spin, in VASP, in the small cell (65 atoms): 59 s on 16 vCPUs (AMD EPYC)."]}